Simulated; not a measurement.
{"solid": "ScZn2", "about": "A crystal that was tested as a rival to conductors in their atomic layer deposition. It may be unstable, or no solid at these temperatures. It was relaxed from a database's structure, with no shaking. No other forms were searched, so this needn't be the lowest or the usual one.", "method": "Plane-wave PAW DFT, with no Hubbard U or spin–orbit coupling. rev-vdW-DF2 made the structures, and the other functionals are single points on those. Each energy had a search for lower electronic states, and is extrapolated to no smearing. optB88-vdW is close kin to rev-vdW-DF2, so their agreement shows little, and RPBE has no dispersion, which leaves layered and molecular crystals strained or unbound. Every functional's thermal terms come from rev-vdW-DF2's harmonic phonons (by phonopy), at a fixed volume, with no electronic, magnetic or configurational entropy. Melting, sublimation and other changes of phase are ignored.", "lab_check": "This sort of solid hasn't been checked against measurements here.", "formation_in_eV_an_atom": {"from": "solid Sc and solid Zn", "static_energy": {"rev-vdW-DF2": -0.357, "r²SCAN+rVV10": -0.402, "optB88-vdW": -0.357, "RPBE": -0.329}, "agreement_on_that": "The methods agree on the sign, and range over 0.07 eV an atom, or 20% of their mean.", "enthalpy_at_298_K": {"rev-vdW-DF2": -0.357, "r²SCAN+rVV10": -0.401, "optB88-vdW": -0.356, "RPBE": -0.329}, "free_energy_at_200_°C": {"rev-vdW-DF2": -0.34, "r²SCAN+rVV10": -0.384, "optB88-vdW": -0.339, "RPBE": -0.312}, "free_energy_at_300_°C": {"rev-vdW-DF2": -0.336, "r²SCAN+rVV10": -0.381, "optB88-vdW": -0.336, "RPBE": -0.308}, "free_energy_at_400_°C": {"rev-vdW-DF2": -0.333, "r²SCAN+rVV10": -0.377, "optB88-vdW": -0.332, "RPBE": -0.305}}, "in_rev-vdW-DF2": {"space_group": "P6_3/mmc (194)", "volume_in_Å³_an_atom": 16.65, "shortest_distances_in_Å": {"Sc–Sc": 3.163, "Sc–Zn": 3.003, "Zn–Zn": 2.55}, "structure": {"cell": {"a_Å": 5.242, "b_Å": 5.242, "c_Å": 8.396, "alpha": 90.0, "beta": 90.0, "gamma": 120.0}, "fractional_positions": "Sc 0.3333 0.6667 0.5617; Sc 0.6667 0.3333 0.0617; Sc 0.6667 0.3333 0.4383; Sc 0.3333 0.6667 0.9383; Zn 0.0000 0.0000 0.0000; Zn 0.0000 0.0000 0.5000; Zn 0.1712 0.3423 0.2500; Zn 0.8288 0.1712 0.7500; Zn 0.3423 0.1712 0.7500; Zn 0.6577 0.8288 0.2500; Zn 0.1712 0.8288 0.2500; Zn 0.8288 0.6577 0.7500"}, "phonons": {"atoms_in_the_supercell": 36, "highest_in_cm⁻¹_with_no_LO–TO_splitting": 252, "zero_point_energy_in_eV_an_atom": 0.026, "entropy_at_298_K_in_J/K_a_mole_of_formula_units": 109.0}}, "doubts": ["Some of these results are doubtful; see the notes after them."], "notes_on_the_results": {"doubts": ["r²SCAN+rVV10's value counts from a magnetic state of Sc, which has no moment in rev-vdW-DF2."]}, "run_times": ["rev-vdW-DF2 relaxation of a crystal (12 atoms): 9 s on 16 vCPUs (AMD EPYC).", "rev-vdW-DF2 single point, with a search for lower electronic states (12 atoms): 21 s on 16 vCPUs (AMD EPYC).", "r²SCAN+rVV10 single point, with a search for lower electronic states (12 atoms): 53 s on 16 vCPUs (AMD EPYC).", "optB88-vdW single point, with a search for lower electronic states (12 atoms): 22 s on 16 vCPUs (AMD EPYC).", "RPBE single point, with a search for lower electronic states (12 atoms): 33 s on 16 vCPUs (AMD EPYC).", "rev-vdW-DF2 forces for phonopy's finite displacements, in the DFT code (36 atoms): 44 s on 16 vCPUs (AMD EPYC)."]}